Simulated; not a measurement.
{"series": "Local modes of B_Ga–v_As in zinc-blende GaAs, by charge", "what_changes": "the charge", "about": "These values are gathered from the members' own records, and the series may have further members that aren't given here. A pair of members is compared in the methods that have both. The methods disagree on it if two put it in opposite orders, each by more than any stated margin, and it's otherwise too close to tell if one is within that margin. Signs are counted likewise. A percentage is null where the mean size is within the margin. Agreement between methods doesn't show that they're right.", "quantities": [{"quantity": "the harmonic wavenumber of the highest local vibrational mode of the defect's light atoms and their neighbours, in cm⁻¹", "methods_and_checks": ["Plane-wave PAW DFT in VASP, by finite displacements, in cells of 64 to 224 sites. Each method relaxes the defect itself, on one fixed lattice. A mode counts as local only outside the host's phonon bands, so a defect with none may still vibrate faster than one whose mode lies in a gap between them. Another method's value is for the mode that is highest in r²SCAN, though it may not be that method's own highest. It's r²SCAN's value times their ratio, which may be from a smaller cell or fewer k-points. A small v is a vacancy. For modes of heavier atoms, r²SCAN passed a check against 45 measured lines in semiconductors, with none in an oxide. It found no mode for one. Its harmonic values of the rest were 2.0% off on average and 9% at worst, and its changes between defects in one host were 8% off, with the right sign in 269 of the 270 that were over 3%. HSE06 was about 2% off, and PBEsol and RPBE 3 to 4% too low."], "members": [{"member": "+1", "note": "In r²SCAN it lies 115% above the host's phonon bands. The light atom with the largest share is B (93%), which is nearest to As at 2.06 Å and As at 2.06 Å.", "r²SCAN": 613.0, "HSE06": 629.0, "PBEsol": 620.0, "RPBE": 634.0}, {"member": "+3", "note": "In r²SCAN it lies 115% above the host's phonon bands. The light atom with the largest share is B (93%), which is nearest to As at 2.06 Å and As at 2.06 Å.", "r²SCAN": 614.0, "HSE06": 634.0, "PBEsol": 616.0, "RPBE": 635.0}], "agreement": {"margin": 10.0, "all methods": {"on_each_member's_sign": {"agree": 2, "disagree": 0}, "on_each_pair's_order": {"agree": 0, "disagree": 0, "too_close_to_tell": 1}}, "HSE06 against r²SCAN": {"on_each_member's_sign": {"agree": 2, "disagree": 0}, "on_each_pair's_order": {"agree": 0, "disagree": 0, "too_close_to_tell": 1}, "mean_difference": 18.0, "mean_absolute_difference_as_percent_of_the_mean_size": 2.9, "mean_absolute_difference_in_changes_between_members_as_percent_of_their_mean_size": null}, "PBEsol against r²SCAN": {"on_each_member's_sign": {"agree": 2, "disagree": 0}, "on_each_pair's_order": {"agree": 0, "disagree": 0, "too_close_to_tell": 1}, "mean_difference": 4.5, "mean_absolute_difference_as_percent_of_the_mean_size": 0.7, "mean_absolute_difference_in_changes_between_members_as_percent_of_their_mean_size": null}, "RPBE against r²SCAN": {"on_each_member's_sign": {"agree": 2, "disagree": 0}, "on_each_pair's_order": {"agree": 0, "disagree": 0, "too_close_to_tell": 1}, "mean_difference": 21.0, "mean_absolute_difference_as_percent_of_the_mean_size": 3.4, "mean_absolute_difference_in_changes_between_members_as_percent_of_their_mean_size": null}}}]}